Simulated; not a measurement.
{"property": "ideal shear strength", "host": "Pd2Al3", "host_structure": "D5₁₃", "load": "shear on (1 1 -2 0) along [0 0 0 1]", "series": ["Ideal strengths of D5₁₃ Pd2Al3", "The ideal strength of D5₁₃ crystals in shear on (1 1 -2 0) along [0 0 0 1]"], "definition": "The crystal's (1 1 -2 0) planes, whose normal is z, are sheared evenly towards [0 0 0 1], which is x, with its atoms and the other five stresses relaxed. The ideal strength is the first peak of the true stress against the engineering strain, along a path that keeps the cell's periodicity and the symmetry that the load leaves. It is an upper bound for a crystal with no defects, and real ones usually fail far below it.", "method": "r²SCAN, PBEsol and RPBE each relaxed the crystal and followed its own path, in VASP 6.6.1 (a patched build), in a cell of 5 atoms with 1,152 k-points and Methfessel–Paxton smearing of 0.2 eV. All values are from plane waves to 600 eV and the PAW datasets Pd_sv_GW and Al. Stresses were corrected for the basis's Pulay stress. An optimiser of ours relaxed whatever the load's symmetry leaves free, until what was left should change the stress by about 1% or 0.02 GPa, though a point, even the peak, can be some 6% high where the crystal is about to give way. The highest point was then nudged, within that symmetry, and relaxed again more tightly. A fall of under 2% or 0.12 GPa isn't counted as a peak. The peak is the highest calculated point, so its strain can be off by half a step, and its stress can be about 2% low. The runs had no spin, and at the highest stress a start from parallel moments found no lower state. r²SCAN's path was tested near its highest stress, and further back if it was unstable there. The test took the phonons by finite displacements (Phonopy), at the 4 wavevectors of a supercell of 20 atoms with 128 k-points, and long waves in every direction from the elastic constants under that stress. It misses instabilities at other wavevectors, and any that has healed by that strain. Wavevectors are in the conventional cell's reciprocal vectors. There is no spin–orbit coupling, zero-point motion or temperature.", "known_errors": "On the cases calculated so far, the main method missed its check against published measurements, most of them taken from abstracts or at second hand: a crystal's lowest limit in shear differed from the stress at an indenter's first pop-in by 38% (1.9 GPa) at the median of 22 crystals, and was the higher in 12, and the order was right in 83% of the pairs whose measurements differ by over 30%. In a sample of cases, a finer k-mesh with less smearing moved most peaks by under 1%, but several metals' by up to 7%. Where a curve pauses, the mesh can also decide whether that pause counts as the first peak, and so change the value severalfold. Single points in a second code, our DFT code, on the same structures gave most peak stresses within 2%, and all over 1 GPa within 6%. A metal's first slope is less certain than its peak. ", "peak_stress_GPa": {"r2SCAN": 9.44, "PBEsol": 8.73, "RPBE": 7.38}, "agreement": "The methods span 2.06 GPa, or 24% of their mean size.", "strain_at_the_peak_percent": {"r2SCAN": 17.5, "PBEsol": 17.5, "RPBE": 16.4}, "how_the_path_ends": {"r2SCAN, PBEsol and RPBE": "The stress passes through a smooth peak."}, "earlier_instability": "In r²SCAN no tested phonon or long wave is clearly unstable at a strain of 17.5%, where the stress is 100% of its highest.", "peak_stress_over_modulus_under_this_load_r2SCAN": 0.129, "unstrained_crystal": {"space_group": "P-3m1 (164)", "conventional_cell_to_which_the_indices_refer": {"r2SCAN": {"a_ang": 4.214, "c_ang": 5.16, "gamma": 120.0}, "PBEsol": {"a_ang": 4.207, "c_ang": 5.151, "gamma": 120.0}, "RPBE": {"a_ang": 4.275, "c_ang": 5.236, "gamma": 120.0}}, "modulus_under_this_load_from_the_elastic_constants_r2SCAN_GPa": 73, "the_same_from_a_parabola_through_the_path's_first_three_points_r2SCAN_GPa": 73, "structure_r2SCAN": {"cell_ang": [[0.0, 3.65, 2.107], [0.0, -3.65, 2.107], [5.16, 0.0, 0.0]], "atoms_ang": ["Pd 0.811 -1.217 2.107", "Pd 4.349 1.217 2.107", "Al 0.000 0.000 0.000", "Al 3.332 -1.217 2.107", "Al 1.828 1.217 2.107"]}}, "path_r2SCAN": {"columns": ["strain_percent", "stress_GPa", "energy_meV_per_atom", "volume_change_percent", "strain_along_z_percent", "the_Al–Al_bond_that_stretches_most_ang"], "rows": ["0.0 | 0.0 | 0.0 | 0.0 | 0.0 | 2.86", "1.4 | 1.02 | 0.7 | 0.0 | 0.0 | 2.884", "3.5 | 2.52 | 4.4 | 0.1 | 0.1 | 2.921", "7.0 | 4.85 | 17.2 | 0.2 | 0.3 | 2.991", "10.5 | 6.99 | 37.9 | 0.4 | 0.6 | 3.072", "14.0 | 8.59 | 65.3 | 0.7 | 1.0 | 3.167", "17.5 | 9.44 | 97.3 | 0.9 | 1.2 | 3.329", "18.4 | 9.37 | 105.7 | 0.9 | 1.2 | 3.388", "19.2 | 8.46 | 114.1 | 0.7 | 0.9 | 3.519", "21.0 | 2.88 | 124.7 | -1.5 | 0.2 | 4.009"]}, "tests_of_stability_r2SCAN": {"columns": ["strain_percent", "lowest_phonon", "stiffness_of_the_softest_long_wave_GPa"], "rows": ["17.5 | 1.74 THz at q = (0.5, 0, 0) | 8.2"]}, "path_PBEsol_strain_percent_and_stress_GPa": "0.0 0.0; 1.4 0.97; 3.5 2.38; 7.0 4.58; 10.5 6.57; 14.0 8.02; 16.5 8.67; 17.5 8.73; 18.4 8.39; 19.2 1.86; 21.0 1.37", "path_RPBE_strain_percent_and_stress_GPa": "0.0 0.0; 1.4 0.83; 3.5 2.07; 7.0 3.99; 10.5 5.7; 14.0 6.91; 15.8 7.33; 16.4 7.38; 17.5 7.29; 21.0 1.78", "at_the_highest_stress_r2SCAN": {"space_group": "P-1 (2)", "stresses_xx_yy_zz_yz_xz_xy_GPa_tension_positive": [0.0, -0.01, 0.0, 0.0, 9.44, 0.0], "bonds_in_the_cell_with_their_lengths_unstrained_and_here_ang": ["1 Al–Al: 2.86 to 3.33", "2 Pd–Al: 2.64 to 2.79", "2 Al–Al: 3.04 to 3.19", "1 Pd–Pd: 2.92 to 3.05", "2 Pd–Al: 2.56 to 2.65", "2 Pd–Al: 2.56 to 2.59", "2 Pd–Al: 2.52 to 2.54", "7 more sets", "2 Pd–Al: 2.64 to 2.56", "2 Al–Al: 3.04 to 2.88", "1 Al–Al: 2.86 to 2.66"], "structure": {"cell_ang": [[0.448, 3.698, 2.132], [0.289, -3.677, 2.132], [5.091, 0.0, 0.0]], "atoms_ang": ["Pd 1.136 -1.232 2.051", "Pd 4.692 1.253 2.213", "Al 0.000 0.000 0.000", "Al 3.670 -1.159 2.227", "Al 2.158 1.181 2.037"]}}, "run_times": ["r²SCAN relaxation of the crystal, in VASP (5 atoms): 465 s on 32 vCPUs (Intel Xeon).", "r²SCAN relaxations along the path, in VASP, 3 runs (5 atoms): 1,372 to 1,491 s each on 32 vCPUs (AMD EPYC, Intel Xeon).", "r²SCAN single point at the peak, and a trial of moments, in VASP (5 atoms): 568 s on 32 vCPUs (AMD EPYC).", "r²SCAN phonons and stiffness of the unstrained crystal, in VASP (30 atoms): 3,166 s on 32 vCPUs (AMD EPYC).", "r²SCAN phonons and stiffness of the strained crystal, in VASP (20 atoms): 8,395 s on 32 vCPUs (AMD EPYC).", "PBEsol relaxation of the crystal, in VASP (5 atoms): 77 s on 32 vCPUs (Intel Xeon).", "PBEsol relaxations along the path, in VASP, 2 runs (5 atoms): 483 to 1,442 s each on 32 vCPUs (AMD EPYC).", "RPBE relaxation of the crystal, in VASP (5 atoms): 69 s on 32 vCPUs (AMD EPYC).", "RPBE relaxations along the path, in VASP, 2 runs (5 atoms): 227 to 1,339 s each on 32 vCPUs (AMD EPYC)."]}